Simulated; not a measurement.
{"material": "Fm-3m Li₂S(111) on R-3c AlF₃(01-12)", "family": "junctions of semiconductors and insulators", "design": {"substrate": "AlF3", "film": "Li2S", "fit": 1}, "method": "One abrupt interface between two stoichiometric slabs in vacuum, at 0 K, with the film strained to the substrate. Indices are on the axes of each space group's standard setting. Each crystal was relaxed beforehand in r²SCAN+rVV10 in VASP. The learned potential PET-MAD ranked its faces and endings, and with D3 chose the arrangement, and but for magnetic metals and some other magnets set the film's thinning and inner displacements and each slab's far face, which DFT holds as they are. r²SCAN+rVV10 in our DFT code (PAW, 480 eV, dipole correction) relaxed up to 6 Å on each side of the interface, and the same atoms of each slab alone, for up to three pairs of endings. The values are those of the pair with the highest work of separation less the cost of its two cuts, which is the potential's less what the bare slabs gain in DFT. Band edges are those of the unstrained bulk crystals in HSE06, plus any spin–orbit shift from r²SCAN in VASP, lined up by the atoms' potentials in each slab's middle, and followed to the interface along any field there.", "check_against_measurements": {"summary": "The valence offsets were compared with published measurements on 103 pairs, whatever face was measured, and the conduction offsets on 40, many of them derived from measured gaps. They were 0.91 and 0.93 eV off (root mean square). Half of the valence offsets were within 0.38 eV, but 19 missed by over 1 eV, and the worst by 3.9 eV. Sorted afterwards, those with a face that is said to be made neutral by a partly filled plane, or with a warning of a field, did no better than predicting no change, and those with a gap of over 6 eV were about 1.2 eV off. The work and the dipole are unchecked. About a fifth of the library was added after this comparison: most of its magnets, ordered alloys and semimetals, every crystal of over 24 atoms, and those with Pr, Nd or a noble gas.", "properties": {"valence offset": {"bar": "missed, with a mean error in a change of 0.92 eV, against a bar of 0.35 and 1.76 for predicting no change", "least_change_taken_as_resolved": "0.95 eV"}, "conduction offset": {"bar": "missed, with a mean error in a change of 0.70 eV, against a bar of 0.35 and 1.42 for predicting no change", "least_change_taken_as_resolved": "0.95 eV"}}}, "known_limit": "Our DFT code often warns that a k-mesh, which is shifted off Γ, lacks the crystal's symmetry. For 107 bulk crystals with that warning, the HSE06 gaps were within 0.1 eV of VASP's. Its effect on the slabs is untested.", "warnings": ["Nothing tests how far the two crystals would react in time, or whether this interface could be grown. Other faces, endings or oxygen contents can give very different values."], "caution": "Some of these results are doubtful; see the notes after them.", "substrate": {"formula": "AlF3", "space_group": "R-3c", "lattice_lengths_A": [4.795, 4.795, 12.48], "face": "(01-12)", "cells_in_the_ending": 1, "outer_planes_before_relaxing": "F, F₂ at 1.4 Å, Al₂ at 1.7 Å, F₂ at 2.1 Å (the cut goes through a plane of F₂, and leaves it partly filled, with F)", "on_the_relaxed_bare_face": "each element's outermost atom lies at a depth of 0.0 Å for F and 1.6 Å for Al", "hse06_gap_eV": 10.75, "r2scan_rvv10_gap_without_spin_orbit_coupling_eV": 9.22, "spin_orbit_coupling_included": false, "bare_ionisation_energy_eV": 13.56, "bare_electron_affinity_eV": 2.81}, "film": {"formula": "Li2S", "space_group": "Fm-3m", "lattice_lengths_A": [5.66, 5.66, 5.66], "face": "(111)", "cells_in_the_ending": 1, "outer_planes_before_relaxing": "Li, S at 0.8 Å, Li at 1.6 Å", "on_the_relaxed_bare_face": "each element's outermost atom lies at a depth of 0.0 Å for Li and 0.6 Å for S", "note": "The lattice lengths are the unstrained crystal's, and the bare levels the strained film's.", "hse06_gap_eV": 4.32, "r2scan_rvv10_gap_without_spin_orbit_coupling_eV": 3.8, "spin_orbit_coupling_included": false, "bare_ionisation_energy_eV": 5.33, "bare_electron_affinity_eV": 1.01}, "fit": "5 cells of Li₂S(111) on 3 of AlF₃(01-12), with [1-21] along [20-2-1], in 71.9 Å² and 234 atoms; the film is strained by +4.7% and −1.0% in the plane and −0.5% along its normal", "values": {"valence_offset_eV": 8.28, "conduction_offset_eV": 1.86, "work_of_separation_J_per_m2": 0.3, "shortest_distance_across_A": 1.85, "interface_dipole_eV": 0.05, "alignment": "staggered (type II), with the lower conduction edge in AlF₃ and the higher valence edge in Li₂S"}, "standard_errors": {}, "definitions": {"valence_offset_eV": "The film's valence edge less the substrate's.", "conduction_offset_eV": "The film's conduction edge less the substrate's.", "work_of_separation_J_per_m2": "The energy to part the interface into two relaxed slabs, with the film still strained.", "shortest_distance_across_A": "The shortest distance between an atom of the substrate and one of the film.", "interface_dipole_eV": "How far joining raises the film's levels against the substrate's, from where a common vacuum level puts them."}, "search": ["the learned potential PET-MAD, with D3's dispersion, relaxed 32 placings, and has a work of separation of 0.58 J/m² for this one", "AlF₃ ends, before relaxing and in one cell of its face, in F, F₂ at 1.4 Å, Al₂ at 1.7 Å, F₂ at 2.1 Å (the cut goes through a plane of F₂, and leaves it partly filled, with F)", "Li₂S ends, before relaxing and in one cell of its face, in Li, S at 0.8 Å, Li at 1.6 Å"], "other_endings": [], "bonding": "shortest distance across 1.85 Å (Li–F, the film's atom first); contacts within 1.17 times their covalent radii and 0.7 Å of both atoms' shortest: Li–F 4.2 per nm² at 1.85–2.00 Å", "structure": {"cell_A": [[4.795, 4.997, 0.0], [-9.59, 4.997, 0.0], [0.0, 0.0, 53.76]], "symbols": "F F F Al Al F F F F F F Al Al F F F F F F Al Al F F F F F F Al Al F F F F F F Al Al F F F F F F Al Al F F F F F F Al Al F F F F F F Al Al F F F F F F Al Al F F F F F F Al Al F F F F F F Al Al F F F F F F Al Al F F F F F F Al Al F F F F F F Al Al F F F F F F Al Al F F F F F F Al Al F F F F F F Al Al F F F F F F Al Al F F F Li S Li Li S Li Li S Li Li S Li Li S Li Li S Li Li S Li Li S Li Li S Li Li S Li Li S Li Li S Li Li S Li Li S Li Li S Li Li S Li Li S Li Li S Li Li S Li Li S Li Li S Li Li S Li Li S Li Li S Li Li S Li Li S Li Li S Li Li S Li Li S Li Li S Li", "substrate_atoms": 144, "positions_from_the_learned_potential_A": [[-0.48, 6.12, 6.71], [-3.28, 7.04, 8.09], [-8.48, 4.5, 8.04], [0.03, 5.98, 8.29], [-2.4, 8.46, 8.64], [-6.16, 4.88, 8.76], [-0.94, 7.48, 8.8], [-2.94, 8.39, 10.29], [-4.33, 5.88, 10.15], [-5.76, 4.3, 11.59], [-1.44, 6.81, 11.59], [-2.39, 8.29, 11.99], [0.01, 5.79, 11.91], [-3.84, 7.27, 12.3], [-8.15, 4.77, 12.3], [-0.48, 5.69, 13.68], [-1.91, 8.19, 13.68], [-3.35, 6.61, 15.06], [-3.84, 9.11, 15.06], [-0.0, 5.59, 15.41], [-2.4, 8.09, 15.41], [-6.24, 4.57, 15.76], [-0.96, 7.07, 15.76], [-2.88, 7.99, 17.14], [-4.31, 5.49, 17.14], [-5.75, 3.91, 18.52], [-1.44, 6.41, 18.52], [-2.4, 7.89, 18.87], [-0.0, 5.39, 18.87], [-3.84, 6.87, 19.22], [-8.15, 4.38, 19.22], [-0.48, 5.29, 20.6], [-1.91, 7.79, 20.6], [-3.32, 6.2, 21.99], [-3.82, 8.68, 22.0], [0.02, 5.19, 22.26], [-2.37, 7.68, 22.34], [-6.21, 4.17, 22.73], [-0.93, 6.66, 22.72], [-2.87, 7.59, 24.16], [-4.23, 5.11, 24.01], [-5.8, 3.59, 25.53], [-1.44, 5.96, 25.44], [-2.4, 7.46, 25.94], [-4.75, 5.0, 25.63], [-3.87, 6.4, 26.27], [-3.48, 8.94, 26.33], [-1.79, 7.27, 27.52], [-5.28, 6.12, 6.71], [1.52, 2.05, 8.09], [1.11, 4.5, 8.04], [-4.76, 5.98, 8.29], [2.39, 3.46, 8.64], [3.43, 4.88, 8.76], [-5.74, 7.48, 8.8], [1.85, 3.39, 10.29], [0.47, 0.88, 10.15], [3.83, 4.3, 11.59], [-6.24, 6.81, 11.59], [2.4, 3.29, 11.99], [-4.79, 5.79, 11.91], [0.96, 2.27, 12.3], [1.44, 4.77, 12.3], [-5.28, 5.69, 13.68], [2.88, 3.19, 13.68], [1.44, 1.61, 15.06], [0.96, 4.11, 15.06], [-4.8, 5.59, 15.41], [2.4, 3.09, 15.41], [3.35, 4.57, 15.76], [-5.75, 7.07, 15.76], [1.91, 2.99, 17.14], [-9.11, 5.49, 17.14], [-5.75, 8.91, 18.52], [-6.24, 6.41, 18.52], [2.4, 2.89, 18.87], [-4.8, 5.39, 18.87], [0.96, 1.88, 19.22], [1.44, 4.38, 19.22], [-5.28, 5.29, 20.6], [-6.71, 7.79, 20.6], [-8.12, 6.2, 21.99], [0.97, 3.68, 22.0], [-4.78, 5.19, 22.27], [2.42, 2.69, 22.34], [3.38, 4.16, 22.73], [-5.73, 6.66, 22.72], [1.95, 2.57, 24.15], [-9.0, 5.07, 24.0], [-5.78, 8.55, 25.54], [-6.22, 5.99, 25.6], [2.35, 2.5, 25.93], [-9.55, 4.98, 25.63], [0.9, 1.4, 26.21], [1.29, 3.98, 26.24], [-6.84, 7.51, 27.59], [-0.48, 1.12, 6.71], [-3.28, 2.05, 8.09], [-3.69, 4.5, 8.04], [0.03, 0.99, 8.29], [-2.4, 3.46, 8.64], [-1.37, 4.88, 8.76], [-0.94, 2.48, 8.8], [-2.94, 3.39, 10.29], [0.47, 5.88, 10.15], [-0.96, 4.3, 11.59], [-1.44, 1.81, 11.59], [-2.39, 3.29, 11.99], [0.01, 0.79, 11.91], [-3.84, 2.27, 12.3], [-3.35, 4.77, 12.3], [-0.48, 0.69, 13.68], [-1.91, 3.19, 13.68], [1.44, 6.61, 15.06], [-3.84, 4.11, 15.06], [-0.0, 0.59, 15.41], [-2.4, 3.09, 15.41], [-1.44, 4.57, 15.76], [-0.96, 2.07, 15.76], [-2.88, 2.99, 17.14], [0.48, 5.49, 17.14], [-0.96, 3.91, 18.52], [-1.44, 1.41, 18.52], [-2.4, 2.89, 18.87], [-0.0, 0.4, 18.87], [0.96, 6.87, 19.22], [-3.35, 4.38, 19.22], [-0.48, 0.3, 20.6], [-1.91, 2.8, 20.6], [1.47, 6.2, 21.97], [-3.82, 3.69, 22.01], [0.02, 0.18, 22.27], [-2.37, 2.68, 22.33], [-1.41, 4.17, 22.72], [-0.93, 1.66, 22.72], [-2.86, 2.57, 24.12], [0.61, 5.09, 23.98], [-0.99, 3.57, 25.45], [-1.43, 0.96, 25.5], [-2.41, 2.48, 25.89], [0.03, 5.0, 25.58], [0.9, 6.42, 26.19], [-3.47, 3.96, 26.23], [-1.87, 2.45, 27.49], [1.46, 5.98, 47.05], [-0.78, 6.65, 46.42], [-3.02, 7.31, 45.58], [-0.78, 6.63, 43.97], [-3.02, 7.3, 43.15], [1.46, 5.98, 42.36], [-3.01, 7.3, 40.73], [1.46, 5.97, 39.92], [-0.78, 6.65, 39.11], [1.46, 5.96, 37.48], [-0.78, 6.64, 36.67], [-3.01, 7.31, 35.87], [-0.78, 6.63, 34.23], [-3.0, 7.31, 33.48], [1.44, 5.97, 32.55], [-2.95, 7.31, 31.04], [-6.19, 4.04, 30.26], [-0.95, 6.76, 29.24], [-5.26, 7.98, 47.05], [2.1, 3.65, 46.42], [-0.14, 4.31, 45.58], [2.1, 3.63, 43.97], [-0.14, 4.3, 43.15], [-5.25, 7.98, 42.36], [-0.14, 4.3, 40.73], [-5.25, 7.97, 39.92], [2.1, 3.65, 39.11], [-5.25, 7.96, 37.48], [2.1, 3.64, 36.67], [-0.14, 4.31, 35.87], [2.1, 3.63, 34.23], [-0.14, 4.31, 33.45], [-5.24, 8.0, 32.64], [-0.14, 4.29, 30.89], [1.41, 5.94, 30.13], [2.21, 3.38, 29.22], [0.5, 1.98, 47.05], [-1.74, 2.66, 46.42], [-3.98, 3.31, 45.58], [-1.74, 2.63, 43.97], [-3.97, 3.3, 43.15], [0.5, 1.98, 42.36], [-3.97, 3.3, 40.73], [0.5, 1.97, 39.92], [-1.74, 2.65, 39.11], [0.5, 1.97, 37.48], [-1.74, 2.64, 36.67], [-3.97, 3.31, 35.87], [-1.74, 2.63, 34.23], [-3.97, 3.31, 33.46], [0.48, 1.98, 32.6], [-3.96, 3.25, 30.94], [-2.38, 4.98, 30.19], [-1.77, 2.57, 29.32], [-2.38, 4.98, 47.05], [-4.62, 5.65, 46.42], [-6.85, 6.31, 45.58], [-4.61, 5.63, 43.97], [-6.85, 6.3, 43.15], [-2.37, 4.98, 42.36], [-6.85, 6.3, 40.73], [-2.38, 4.97, 39.92], [-4.61, 5.65, 39.11], [-2.38, 4.96, 37.48], [-4.61, 5.64, 36.67], [-6.85, 6.31, 35.87], [-4.61, 5.63, 34.23], [-6.85, 6.32, 33.48], [-2.36, 4.97, 32.59], [-6.85, 6.35, 31.04], [-5.18, 7.98, 30.27], [-4.59, 5.69, 29.7], [-6.21, 3.98, 47.05], [-8.45, 4.65, 46.42], [3.7, 5.31, 45.58], [-8.45, 4.63, 43.97], [3.7, 5.3, 43.15], [-6.21, 3.98, 42.36], [3.7, 5.3, 40.73], [-6.21, 3.97, 39.92], [-8.45, 4.65, 39.11], [-6.21, 3.96, 37.48], [-8.45, 4.64, 36.67], [3.7, 5.31, 35.87], [-8.45, 4.63, 34.23], [3.69, 5.31, 33.46], [-6.19, 4.0, 32.64], [3.64, 5.28, 30.94], [0.5, 1.94, 30.2], [-8.4, 4.65, 29.64]], "relaxed_positions_A": [[-0.48, 6.12, 6.71], [-3.28, 7.04, 8.09], [-8.48, 4.5, 8.04], [0.03, 5.98, 8.29], [-2.4, 8.46, 8.64], [-6.16, 4.88, 8.76], [-0.94, 7.48, 8.8], [-2.94, 8.39, 10.29], [-4.33, 5.88, 10.15], [-5.76, 4.3, 11.59], [-1.44, 6.81, 11.59], [-2.39, 8.29, 11.99], [0.01, 5.79, 11.91], [-3.84, 7.27, 12.3], [-8.15, 4.77, 12.3], [-0.48, 5.69, 13.68], [-1.91, 8.19, 13.68], [-3.35, 6.61, 15.06], [-3.84, 9.11, 15.06], [0.0, 5.59, 15.41], [-2.4, 8.09, 15.41], [-6.24, 4.57, 15.76], [-0.96, 7.07, 15.76], [-2.88, 7.99, 17.14], [-4.31, 5.49, 17.14], [-5.75, 3.91, 18.52], [-1.44, 6.41, 18.52], [-2.4, 7.89, 18.87], [0.0, 5.39, 18.87], [-3.84, 6.87, 19.22], [-8.15, 4.38, 19.22], [-0.48, 5.29, 20.6], [-1.91, 7.79, 20.6], [-3.34, 6.22, 21.98], [-3.83, 8.7, 21.98], [0.02, 5.2, 22.29], [-2.39, 7.69, 22.37], [-6.23, 4.19, 22.69], [-0.94, 6.67, 22.68], [-2.87, 7.61, 24.13], [-4.28, 5.12, 24.02], [-5.81, 3.62, 25.51], [-1.42, 6.01, 25.38], [-2.39, 7.49, 25.95], [-4.76, 5.02, 25.69], [-3.86, 6.44, 26.21], [-3.46, 8.95, 26.26], [-1.75, 7.25, 27.48], [-5.28, 6.12, 6.71], [1.52, 2.05, 8.09], [1.11, 4.5, 8.04], [-4.76, 5.98, 8.29], [2.39, 3.46, 8.64], [3.43, 4.88, 8.76], [-5.74, 7.48, 8.8], [1.85, 3.39, 10.29], [0.47, 0.88, 10.15], [3.83, 4.3, 11.59], [-6.24, 6.81, 11.59], [2.4, 3.29, 11.99], [-4.79, 5.79, 11.91], [0.96, 2.27, 12.3], [1.44, 4.77, 12.3], [-5.28, 5.69, 13.68], [2.88, 3.19, 13.68], [1.44, 1.61, 15.06], [0.96, 4.11, 15.06], [-4.8, 5.59, 15.41], [2.4, 3.09, 15.41], [3.35, 4.57, 15.76], [-5.75, 7.07, 15.76], [1.91, 2.99, 17.14], [-9.11, 5.49, 17.14], [-5.75, 8.91, 18.52], [-6.24, 6.41, 18.52], [2.4, 2.89, 18.87], [-4.8, 5.39, 18.87], [0.96, 1.88, 19.22], [1.44, 4.38, 19.22], [-5.28, 5.29, 20.6], [-6.71, 7.79, 20.6], [-8.14, 6.21, 21.98], [0.97, 3.7, 21.98], [-4.79, 5.2, 22.3], [2.4, 2.7, 22.36], [3.37, 4.18, 22.7], [-5.74, 6.67, 22.69], [1.97, 2.59, 24.13], [-9.04, 5.08, 24.01], [-5.79, 8.59, 25.51], [-6.21, 6.03, 25.6], [2.36, 2.53, 25.96], [-9.56, 5.0, 25.67], [0.92, 1.43, 26.17], [1.3, 4.0, 26.17], [-6.82, 7.56, 27.58], [-0.48, 1.12, 6.71], [-3.28, 2.05, 8.09], [-3.69, 4.5, 8.04], [0.03, 0.99, 8.29], [-2.4, 3.46, 8.64], [-1.37, 4.88, 8.76], [-0.94, 2.48, 8.8], [-2.94, 3.39, 10.29], [0.47, 5.88, 10.15], [-0.96, 4.3, 11.59], [-1.44, 1.81, 11.59], [-2.39, 3.29, 11.99], [0.01, 0.79, 11.91], [-3.84, 2.27, 12.3], [-3.35, 4.77, 12.3], [-0.48, 0.69, 13.68], [-1.91, 3.19, 13.68], [1.44, 6.61, 15.06], [-3.84, 4.11, 15.06], [0.0, 0.59, 15.41], [-2.4, 3.09, 15.41], [-1.44, 4.57, 15.76], [-0.96, 2.07, 15.76], [-2.88, 2.99, 17.14], [0.48, 5.49, 17.14], [-0.96, 3.91, 18.52], [-1.44, 1.41, 18.52], [-2.4, 2.89, 18.87], [0.0, 0.4, 18.87], [0.96, 6.87, 19.22], [-3.35, 4.38, 19.22], [-0.48, 0.3, 20.6], [-1.91, 2.8, 20.6], [1.46, 6.22, 21.96], [-3.83, 3.71, 21.99], [0.01, 0.2, 22.3], [-2.39, 2.7, 22.36], [-1.42, 4.18, 22.68], [-0.94, 1.68, 22.69], [-2.85, 2.59, 24.11], [0.58, 5.12, 23.98], [-1.01, 3.62, 25.43], [-1.42, 0.99, 25.47], [-2.39, 2.51, 25.92], [0.02, 5.04, 25.63], [0.92, 6.45, 26.15], [-3.47, 3.97, 26.2], [-1.8, 2.47, 27.48], [1.47, 5.98, 46.99], [-0.76, 6.65, 46.36], [-3.0, 7.31, 45.53], [-0.76, 6.63, 43.92], [-3.0, 7.3, 43.1], [1.48, 5.98, 42.31], [-3.0, 7.3, 40.67], [1.48, 5.97, 39.86], [-0.76, 6.64, 39.06], [1.48, 5.96, 37.42], [-0.76, 6.64, 36.62], [-3.0, 7.31, 35.81], [-0.76, 6.63, 34.17], [-2.98, 7.31, 33.38], [1.45, 5.96, 32.5], [-2.92, 7.32, 30.97], [-6.17, 4.05, 30.11], [-0.9, 6.73, 29.22], [-5.24, 7.98, 46.99], [2.11, 3.65, 46.36], [-0.13, 4.31, 45.53], [2.12, 3.63, 43.92], [-0.12, 4.3, 43.1], [-5.24, 7.98, 42.31], [-0.12, 4.3, 40.67], [-5.24, 7.97, 39.86], [2.12, 3.65, 39.06], [-5.24, 7.96, 37.42], [2.12, 3.64, 36.62], [-0.12, 4.31, 35.81], [2.12, 3.63, 34.17], [-0.12, 4.3, 33.35], [-5.21, 8.0, 32.59], [-0.12, 4.28, 30.85], [1.42, 5.91, 29.97], [2.21, 3.44, 29.25], [0.51, 1.98, 46.99], [-1.72, 2.66, 46.36], [-3.96, 3.31, 45.53], [-1.72, 2.63, 43.92], [-3.96, 3.3, 43.1], [0.52, 1.98, 42.31], [-3.96, 3.3, 40.67], [0.52, 1.97, 39.86], [-1.72, 2.65, 39.06], [0.52, 1.97, 37.42], [-1.72, 2.64, 36.62], [-3.96, 3.31, 35.81], [-1.72, 2.63, 34.17], [-3.95, 3.3, 33.34], [0.5, 1.98, 32.54], [-3.95, 3.25, 30.87], [-2.36, 4.96, 30.05], [-1.74, 2.58, 29.32], [-2.36, 4.98, 46.99], [-4.6, 5.65, 46.36], [-6.84, 6.31, 45.53], [-4.6, 5.63, 43.92], [-6.84, 6.3, 43.1], [-2.36, 4.98, 42.31], [-6.83, 6.3, 40.67], [-2.36, 4.97, 39.86], [-4.6, 5.65, 39.06], [-2.36, 4.96, 37.42], [-4.6, 5.64, 36.62], [-6.83, 6.31, 35.81], [-4.6, 5.63, 34.17], [-6.83, 6.31, 33.38], [-2.35, 4.96, 32.52], [-6.83, 6.36, 30.98], [-5.16, 7.98, 30.17], [-4.56, 5.7, 29.67], [-6.2, 3.98, 46.99], [-8.44, 4.65, 46.36], [3.71, 5.31, 45.53], [-8.43, 4.63, 43.92], [3.71, 5.3, 43.1], [-6.2, 3.98, 42.31], [3.71, 5.3, 40.67], [-6.2, 3.97, 39.86], [-8.43, 4.65, 39.06], [-6.2, 3.96, 37.42], [-8.43, 4.64, 36.62], [3.71, 5.31, 35.81], [-8.43, 4.63, 34.17], [3.7, 5.31, 33.36], [-6.17, 4.01, 32.57], [3.64, 5.28, 30.9], [0.51, 1.93, 30.09], [-8.4, 4.67, 29.65]], "largest_force_eV_per_A": 0.163}, "notes_on_the_results": {"warnings": ["AlF₃'s bare levels, and so the dipole, are those of its partly filled plane, and may be far from a real surface's. So may the line-up, where the crystals hardly bond."]}, "run_times": ["structure search with the learned potential PET-MAD and D3 (234 atoms): 694 s on 16 vCPUs (AMD EPYC).", "r²SCAN+rVV10 potentials and edges of a bulk crystal in our DFT code, 2 runs (3 to 8 atoms): 6 to 9 s each on 16 vCPUs (AMD EPYC).", "HSE06 band edges of a bulk crystal in our DFT code, 2 runs (3 to 8 atoms): 5 to 10 s each on 16 vCPUs (AMD EPYC, Intel Xeon).", "r²SCAN+rVV10 relaxation of a slab in our DFT code, 3 runs (90 to 234 atoms): 35 to 1,447 s each on 16 vCPUs (AMD EPYC, Intel Xeon).", "r²SCAN+rVV10 single point of a slab in our DFT code, 3 runs (90 to 234 atoms): 47 to 223 s each on 16 vCPUs (Intel Xeon)."]}